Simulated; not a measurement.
{"formula": "Pd9Cu3B5", "space_group": "P-62m", "property": "plasma frequency and Fermi velocity", "method": {"name": "r²SCAN", "program": "The DFT code and BoltzTraP2 26.3.1", "known_error": "In our tests on 28 metals, its plasma frequencies missed the measured ones by 13% in the median and were mostly too high, most of all in the magnets Fe and FeSn, at 1.7 and 2.6 times the measured."}, "notes": ["BoltzTraP2 interpolated the bands from 120 irreducible k-points. The sums over the Fermi surface are at 300 K, without spin–orbit coupling. The plasma frequency is Drude's, unscreened. All electrons are taken to have one mean free path λ, which isn't calculated. Correlations that make electrons heavier are left out."], "structure": {"cell": {"a": 8.972, "c": 2.923}, "sites": [["Pd", "3f", 0.1767, 0, 0], ["Pd", "6k", 0.1949, 0.7338, 0.5], ["Cu", "3f", 0.4568, 0, 0], ["B", "2c", "1/3", "2/3", 0], ["B", "3g", 0.8137, 0, 0.5]], "relaxed_in": "r²SCAN", "starting_structure": "a guess, made by putting other elements into another crystal's structure, and relaxing or resizing it with learned potentials"}, "values": {"plasma_frequency_eV": 3.26, "rms_fermi_velocity_1e5_m_per_s": 4.5, "resistivity_times_mean_free_path_1e-16_ohm_m2": 22.4, "lowest_plasma_frequency_eV": 2.48, "highest_plasma_frequency_eV": 4.42, "resistivity_times_mean_free_path_along_best_axis_1e-16_ohm_m2": 12.0, "resistivity_times_mean_free_path_along_worst_axis_1e-16_ohm_m2": 39.6}, "ground_state": {"method": "r²SCAN", "program": "dft", "energy_above_hull_meV_per_atom": 98, "magnetic_order": "none"}, "notes_on_the_results": {"notes": ["The plasma frequency is 2.48 eV in the ab plane and 4.42 along c, with a root mean square of 3.26. On their own k-mesh, these sums have 0.24 states per eV and atom at the Fermi level.", "The resistivity times λ is 39.6 × 10⁻¹⁶ Ω m² in the ab plane and 12.0 along c, with a harmonic mean of 22.4."]}, "run_times": {"this_property": ["r²SCAN single point with band energies, 3 runs (17 atoms, 325 k-points): from 27 s (bands at 54 k-points) to 48 s (bands at 320 k-points) on 16 vCPUs (Intel Xeon), summing to 1.9 min.", "BoltzTraP2, band interpolation and Boltzmann transport, 2 runs (17 atoms, 6 bands): 4 s (120 irreducible k-points) and 5 s (54 irreducible k-points) on 4 vCPUs (AMD EPYC).", "Together these used 32 vCPU-minutes."]}}